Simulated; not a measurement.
{"series": "Covers on the 1.30 nm (0001) film of TaN (WC type) with both faces ending in Ta", "what_changes": "the element on its upper face, at 6.7 atoms per nm²", "about": "These values are gathered from the members' own records, and the series may have further members that aren't given here. A pair of members is compared in the methods that have both. The methods disagree on it if two put it in opposite orders, each by more than any stated margin, and it's otherwise too close to tell if one is within that margin. Signs are counted likewise. A percentage is null where the mean size is within the margin. Agreement between methods doesn't show that they're right.", "quantities": [{"quantity": "the change in the ballistic conductance along [11-20], in % of the bare film's", "methods_and_checks": ["Plane-wave DFT in VASP, for perfect, free-standing cuts through the crystal, relaxed in r²SCAN, and scaled to each other method's lattice. The cover has one atom in every 2 repeats of the bare film, or 6.7 per nm². It's perfectly ordered, so it changes the bands but scatters nothing. Its atoms lie 2.9 Å apart, in rows that are 5.1 Å apart and run at 60° to [11-20] and 30° to [1-100]. PBEsol+SOC has spin–orbit coupling. Sizes are nominal. The ballistic conductance counts the open channels at 300 K, and isn't a resistivity. It hasn't been checked against measurements."], "members": [{"member": "Cl", "note": "It has moments in r²SCAN, unlike the bulk in these runs. r²SCAN tends to overestimate a metal's moments, so they may be too large or spurious. Only r²SCAN's values are of a state with spin, as the other methods' final runs have none, which is part of their spread. In r²SCAN its moments gain under 5 meV, and weren't checked on denser k-points, so the state with no spin may be as low. Cl atoms this close in their rows probably repel one another, so they bind more weakly than in a sparser cover, and their overlap may be much of the change in conductance. In r²SCAN two starts ended in different states of the spins. Of the bare film. The methods differ by over half on the largest moment, which is part of their spread.", "r²SCAN": -35.0, "PBEsol": -45.0, "RPBE": -45.0, "PBEsol+SOC": -45.0}, {"member": "F", "note": "It has moments in r²SCAN, unlike the bulk in these runs. r²SCAN tends to overestimate a metal's moments, so they may be too large or spurious. Only r²SCAN's values are of a state with spin, as the other methods' final runs have none, which is part of their spread. In r²SCAN its moments gain under 5 meV, and weren't checked on denser k-points, so the state with no spin may be as low. In r²SCAN two starts ended in different states of the spins. Of the bare film. The methods differ by over half on the largest moment, which is part of their spread.", "r²SCAN": -29.0, "PBEsol": -38.0, "RPBE": -40.0, "PBEsol+SOC": -44.0}, {"member": "H", "note": "It has moments in r²SCAN, unlike the bulk in these runs. r²SCAN tends to overestimate a metal's moments, so they may be too large or spurious. Only r²SCAN's values are of a state with spin, as the other methods' final runs have none, which is part of their spread. In r²SCAN its moments gain under 5 meV, and weren't checked on denser k-points, so the state with no spin may be as low. In r²SCAN two starts ended in different states of the spins. Of the bare film. The methods differ by over half on the largest moment, which is part of their spread.", "r²SCAN": -34.0, "PBEsol": -38.0, "RPBE": -42.0, "PBEsol+SOC": -39.0}, {"member": "N", "note": "It has moments in r²SCAN, unlike the bulk in these runs. r²SCAN tends to overestimate a metal's moments, so they may be too large or spurious. Only r²SCAN's values are of a state with spin, as the other methods' final runs have none, which is part of their spread. In r²SCAN two starts ended in different states of the spins. Of the bare film. The methods differ by over half on the largest moment, which is part of their spread.", "r²SCAN": 6.0, "PBEsol": -8.0, "RPBE": -13.0, "PBEsol+SOC": -7.0}, {"member": "O", "note": "It has moments in r²SCAN, unlike the bulk in these runs. r²SCAN tends to overestimate a metal's moments, so they may be too large or spurious. Only r²SCAN's values are of a state with spin, as the other methods' final runs have none, which is part of their spread. In r²SCAN two starts ended in different states of the spins. Of the bare film. The methods differ by over half on the largest moment, which is part of their spread.", "r²SCAN": 14.0, "PBEsol": -7.0, "RPBE": -7.0, "PBEsol+SOC": -9.0}], "agreement": {"margin": 3.0, "all methods": {"on_each_member's_sign": {"agree": 3, "disagree": 2}, "on_each_pair's_order": {"agree": 6, "disagree": 1, "too_close_to_tell": 3}}, "PBEsol against r²SCAN": {"on_each_member's_sign": {"agree": 3, "disagree": 2}, "on_each_pair's_order": {"agree": 7, "disagree": 0, "too_close_to_tell": 3}, "mean_difference": -11.6, "mean_absolute_difference_as_percent_of_the_mean_size": 49.2, "mean_absolute_difference_in_changes_between_members_as_percent_of_their_mean_size": 28.3}, "RPBE against r²SCAN": {"on_each_member's_sign": {"agree": 3, "disagree": 2}, "on_each_pair's_order": {"agree": 8, "disagree": 0, "too_close_to_tell": 2}, "mean_difference": -13.8, "mean_absolute_difference_as_percent_of_the_mean_size": 58.5, "mean_absolute_difference_in_changes_between_members_as_percent_of_their_mean_size": 25.4}, "PBEsol+SOC against r²SCAN": {"on_each_member's_sign": {"agree": 3, "disagree": 2}, "on_each_pair's_order": {"agree": 6, "disagree": 1, "too_close_to_tell": 3}, "mean_difference": -13.2, "mean_absolute_difference_as_percent_of_the_mean_size": 55.9, "mean_absolute_difference_in_changes_between_members_as_percent_of_their_mean_size": 29.7}}}, {"quantity": "the change in the ballistic conductance along [1-100], in % of the bare film's", "methods_and_checks": ["Plane-wave DFT in VASP, for perfect, free-standing cuts through the crystal, relaxed in r²SCAN, and scaled to each other method's lattice. The cover has one atom in every 2 repeats of the bare film, or 6.7 per nm². It's perfectly ordered, so it changes the bands but scatters nothing. Its atoms lie 2.9 Å apart, in rows that are 5.1 Å apart and run at 60° to [11-20] and 30° to [1-100]. PBEsol+SOC has spin–orbit coupling. Sizes are nominal. The ballistic conductance counts the open channels at 300 K, and isn't a resistivity. It hasn't been checked against measurements."], "members": [{"member": "Cl", "note": "It has moments in r²SCAN, unlike the bulk in these runs. r²SCAN tends to overestimate a metal's moments, so they may be too large or spurious. Only r²SCAN's values are of a state with spin, as the other methods' final runs have none, which is part of their spread. In r²SCAN its moments gain under 5 meV, and weren't checked on denser k-points, so the state with no spin may be as low. Cl atoms this close in their rows probably repel one another, so they bind more weakly than in a sparser cover, and their overlap may be much of the change in conductance. In r²SCAN two starts ended in different states of the spins. Of the bare film. The methods differ by over half on the largest moment, which is part of their spread.", "r²SCAN": -34.0, "PBEsol": -44.0, "RPBE": -45.0, "PBEsol+SOC": -45.0}, {"member": "F", "note": "It has moments in r²SCAN, unlike the bulk in these runs. r²SCAN tends to overestimate a metal's moments, so they may be too large or spurious. Only r²SCAN's values are of a state with spin, as the other methods' final runs have none, which is part of their spread. In r²SCAN its moments gain under 5 meV, and weren't checked on denser k-points, so the state with no spin may be as low. In r²SCAN two starts ended in different states of the spins. Of the bare film. The methods differ by over half on the largest moment, which is part of their spread.", "r²SCAN": -28.0, "PBEsol": -37.0, "RPBE": -39.0, "PBEsol+SOC": -42.0}, {"member": "H", "note": "It has moments in r²SCAN, unlike the bulk in these runs. r²SCAN tends to overestimate a metal's moments, so they may be too large or spurious. Only r²SCAN's values are of a state with spin, as the other methods' final runs have none, which is part of their spread. In r²SCAN its moments gain under 5 meV, and weren't checked on denser k-points, so the state with no spin may be as low. In r²SCAN two starts ended in different states of the spins. Of the bare film. The methods differ by over half on the largest moment, which is part of their spread.", "r²SCAN": -32.0, "PBEsol": -36.0, "RPBE": -41.0, "PBEsol+SOC": -37.0}, {"member": "N", "note": "It has moments in r²SCAN, unlike the bulk in these runs. r²SCAN tends to overestimate a metal's moments, so they may be too large or spurious. Only r²SCAN's values are of a state with spin, as the other methods' final runs have none, which is part of their spread. In r²SCAN two starts ended in different states of the spins. Of the bare film. The methods differ by over half on the largest moment, which is part of their spread.", "r²SCAN": -1.0, "PBEsol": -14.0, "RPBE": -19.0, "PBEsol+SOC": -14.0}, {"member": "O", "note": "It has moments in r²SCAN, unlike the bulk in these runs. r²SCAN tends to overestimate a metal's moments, so they may be too large or spurious. Only r²SCAN's values are of a state with spin, as the other methods' final runs have none, which is part of their spread. In r²SCAN two starts ended in different states of the spins. Of the bare film. The methods differ by over half on the largest moment, which is part of their spread.", "r²SCAN": 12.0, "PBEsol": -11.0, "RPBE": -10.0, "PBEsol+SOC": -13.0}], "agreement": {"margin": 3.0, "all methods": {"on_each_member's_sign": {"agree": 3, "disagree": 1, "too_close_to_tell": 1}, "on_each_pair's_order": {"agree": 6, "disagree": 1, "too_close_to_tell": 3}}, "PBEsol against r²SCAN": {"on_each_member's_sign": {"agree": 3, "disagree": 1, "too_close_to_tell": 1}, "on_each_pair's_order": {"agree": 7, "disagree": 0, "too_close_to_tell": 3}, "mean_difference": -11.8, "mean_absolute_difference_as_percent_of_the_mean_size": 55.1, "mean_absolute_difference_in_changes_between_members_as_percent_of_their_mean_size": 34.1}, "RPBE against r²SCAN": {"on_each_member's_sign": {"agree": 3, "disagree": 1, "too_close_to_tell": 1}, "on_each_pair's_order": {"agree": 8, "disagree": 0, "too_close_to_tell": 2}, "mean_difference": -14.2, "mean_absolute_difference_as_percent_of_the_mean_size": 66.4, "mean_absolute_difference_in_changes_between_members_as_percent_of_their_mean_size": 26.8}, "PBEsol+SOC against r²SCAN": {"on_each_member's_sign": {"agree": 3, "disagree": 1, "too_close_to_tell": 1}, "on_each_pair's_order": {"agree": 6, "disagree": 1, "too_close_to_tell": 3}, "mean_difference": -13.6, "mean_absolute_difference_as_percent_of_the_mean_size": 63.6, "mean_absolute_difference_in_changes_between_members_as_percent_of_their_mean_size": 35.0}}}]}